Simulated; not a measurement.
{"formula": "Y5Ge3O", "space_group": "P6_3/mcm", "property": "Bader charges", "method": {"name": "r²SCAN, with Bader's analysis of the density", "program": "our DFT code", "known_error": "In our tests on over 100 crystals, our DFT code's and VASP's mean charges of an element differed by 0.01 e in the median, and by about 0.3 e at most, in perchlorates, where our DFT code's match a calculation with all the electrons."}, "notes": ["Sites are numbered by element in the order of the structure's list, and are given only where an element's atoms differ by 0.05 e or more.", "A Bader charge is not an oxidation state: in a salt it's usually smaller, and in an alloy it also counts how the atoms share the space.", "Our own script averages the atoms' charges, and gives any maximum of the density on a bond between two like atoms of a non-metal or metalloid to those atoms.", "Electrons between the atoms, as in an electride, count as an atom's unless the density has a maximum there."], "values": {"mean_charges_e": {"Y": 1.61, "Ge": -2.18, "O": -1.53}, "charges_of_unlike_sites_e": {"Y1": 1.48, "Y2": 1.7}, "mean_basin_volumes_Å3": {"Y": 16.1, "Ge": 33.0, "O": 14.0}}, "structure": {"cell": {"a": 8.433, "c": 6.286}, "sites": [["Y", "4d", "1/3", "2/3", 0], ["Y", "6g", 0.2306, 0, 0.25], ["Ge", "6g", 0.6024, 0, 0.25], ["O", "2b", 0, 0, 0]], "relaxed_in": "r²SCAN", "starting_structure": "a guess, made by putting other elements into another crystal's structure, and relaxing or resizing it with learned potentials"}, "ground_state": {"method": "r²SCAN", "program": "our DFT code", "energy_above_hull_meV_per_atom": 7, "magnetic_order": "none"}, "run_times": {"this_property": ["Our DFT code, r²SCAN single point with Bader charges (18 atoms, 288 k-points): 42 s on 4 vCPUs (AMD EPYC)."]}}